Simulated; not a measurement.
{"series": "Adsorption of the methylsilanes on a free monolayer of WSe₂", "what_changes": "the number of methyl groups", "about": "These values are gathered from the members' own records, and the series may have further members that aren't given here. A pair of members is compared in the methods that have both. The methods disagree on it if two put it in opposite orders, each by more than any stated margin, and it's otherwise too close to tell if one is within that margin. Signs are counted likewise. A percentage is null where the mean size is within the margin. Agreement between methods doesn't show that they're right.", "quantities": [{"quantity": "adsorption energy, in eV", "methods_and_checks": ["Plane-wave PAW DFT, with one adsorbate in a periodic slab's cell. A learned potential proposed the poses, r²SCAN+rVV10 relaxed the best, and the other functionals took its lowest structure, which they relaxed again on metals and left as it was elsewhere, so another form may be lower in them. Each value is for the lowest structure found in which the adsorbate stays whole, counted from the clean slab and the free adsorbate, and is negative for binding. A member that reacted in every start, or in effect in its lowest structure, is missing. Reactions weren't searched for and no barrier was calculated, so a member with no remark on a lower product may be only metastable too. Members can also differ in their cell, as each one's coverage shows, and unlike surfaces in their slab's thickness and in how fully they're ended."], "members": [{"member": "SiH4", "note": "0.7 per nm²; no bond to the surface; its class is unchecked against measurements", "r²SCAN+rVV10": -0.18, "rev-vdW-DF2": -0.18, "RPBE-D3": -0.23, "HSE06-D3": -0.33, "ωB97M-V": -0.23}, {"member": "SiHMe3", "note": "0.7 per nm²; no bond to the surface; its class is unchecked against measurements", "r²SCAN+rVV10": -0.33, "rev-vdW-DF2": -0.32, "RPBE-D3": -0.44, "HSE06-D3": -0.57, "ωB97M-V": -0.42}, {"member": "SiMe4", "note": "0.7 per nm²; no bond to the surface; its class is unchecked against measurements", "r²SCAN+rVV10": -0.35, "rev-vdW-DF2": -0.33, "RPBE-D3": -0.46, "HSE06-D3": -0.58, "ωB97M-V": -0.43}], "agreement": {"margin": 0.05, "all methods": {"on_each_member's_sign": {"agree": 3, "disagree": 0}, "on_each_pair's_order": {"agree": 2, "disagree": 0, "too_close_to_tell": 1}}, "rev-vdW-DF2 against r²SCAN+rVV10": {"on_each_member's_sign": {"agree": 3, "disagree": 0}, "on_each_pair's_order": {"agree": 2, "disagree": 0, "too_close_to_tell": 1}, "mean_difference": 0.01, "mean_absolute_difference_as_percent_of_the_mean_size": 3.5, "mean_absolute_difference_in_changes_between_members_as_percent_of_their_mean_size": 11.8}, "RPBE-D3 against r²SCAN+rVV10": {"on_each_member's_sign": {"agree": 3, "disagree": 0}, "on_each_pair's_order": {"agree": 2, "disagree": 0, "too_close_to_tell": 1}, "mean_difference": -0.09, "mean_absolute_difference_as_percent_of_the_mean_size": 31.4, "mean_absolute_difference_in_changes_between_members_as_percent_of_their_mean_size": 35.3}, "HSE06-D3 against r²SCAN+rVV10": {"on_each_member's_sign": {"agree": 3, "disagree": 0}, "on_each_pair's_order": {"agree": 2, "disagree": 0, "too_close_to_tell": 1}, "mean_difference": -0.207, "mean_absolute_difference_as_percent_of_the_mean_size": 72.1, "mean_absolute_difference_in_changes_between_members_as_percent_of_their_mean_size": 52.9}, "ωB97M-V against r²SCAN+rVV10": {"on_each_member's_sign": {"agree": 3, "disagree": 0}, "on_each_pair's_order": {"agree": 2, "disagree": 0, "too_close_to_tell": 1}, "mean_difference": -0.0733, "mean_absolute_difference_as_percent_of_the_mean_size": 25.6, "mean_absolute_difference_in_changes_between_members_as_percent_of_their_mean_size": 23.5}}}]}